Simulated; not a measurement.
{"formula": "La6Ge3Se14", "space_group": "P3", "property": "orbital make-up of the electronic states", "method": {"name": "r²SCAN+rVV10, with Löwdin's projections of the states", "program": "our DFT code", "known_error": "In our tests on 61 crystals, our DFT code and VASP agreed within 0.05 eV on a centre and 1 point on a share nine times in ten, but another choice of orbitals often changes a share by 10 to 60% of itself, and typically moves a centre by 0.1 eV, or by 0.3 for an early metal's d and 0.7 for a metal's p."}, "notes": ["Our DFT code projects the states on free atoms' orbitals, made orthogonal by Löwdin's method, and our own script averages over energy, so counts and shares are approximate.", "A shell's centre is the mean energy of the middle 80% of its filled states, over all its element's atoms, and its marks are the means around their 10% and 90% points. Its count includes its share of the bonds, so a formally empty shell has one too.", "Energies are from the valence-band top, and states are counted down to −12 eV, or −17 for La 5d, Ge 4s, Ge 4p and Se 4p. A shell may have gaps between its marks, so its centre is a mean and needn't be a level. Weight in a distant band can pull a mark far out, and the centre too.", "The shares of the highest filled and the lowest empty state are means over any states that are degenerate with them. Those within 0.3 eV can differ, since a flatter band nearby can outweigh that state.", "The rest of the states lies in shells that aren't named, such as most elements' outer s, or in no orbital, as between the atoms. Most metals' empty p shells aren't projected on, so their neighbours' counts and shares take in part of that weight.", "The d shell of La is wide enough to take in part of the neighbours' states, so its weight in the filled states can be too high.", "The f shell of La is empty in the free atom, so its count is mixed in from other states, and its weight in the filled states depends much on the projection.", "r²SCAN puts the empty f levels of La too low, so their share of the lowest empty states can be too high.", "These states are calculated without spin–orbit coupling, which would split Se 4p.", "The remaining notes are on the crystal's structure and ground state.", "The gap in r²SCAN+rVV10 is typically 20 to 30% too narrow, by our tests."], "values": {"filled_shells": {"La 5d": {"electrons_per_atom": 1.7, "centre_eV": null, "lower_mark_eV": null, "upper_mark_eV": -1.4}, "La 4f": {"electrons_per_atom": 0.2, "centre_eV": -1.76, "lower_mark_eV": -3.3, "upper_mark_eV": -0.8}, "Ge 4s": {"electrons_per_atom": 1.5, "centre_eV": -8.49, "lower_mark_eV": -14.1, "upper_mark_eV": -2.0}, "Ge 4p": {"electrons_per_atom": 2.1, "centre_eV": null, "lower_mark_eV": null, "upper_mark_eV": -2.4}, "Se 4p": {"electrons_per_atom": 4.5, "centre_eV": -2.5, "lower_mark_eV": -4.8, "upper_mark_eV": -1.1}}, "shares_within_0.3_eV_of_the_valence_band_top_percent": {"Se 4p": 63, "Ge 4s": 21, "La 5d": 11, "La 4f": 2, "the rest": 3}, "shares_within_0.3_eV_of_the_conduction_band_bottom_percent": {"Se 4p": 31, "La 5d": 27, "Ge 4s": 19, "La 4f": 13, "Ge 4p": 3, "the rest": 8}, "shares_of_the_highest_filled_state_percent": {"Se 4p": 66, "Ge 4s": 21, "La 5d": 7, "La 4f": 3, "Ge 4p": 1, "the rest": 3}, "shares_of_the_lowest_empty_state_percent": {"Se 4p": 37, "Ge 4s": 24, "La 5d": 14, "La 4f": 12, "Ge 4p": 4, "the rest": 9}}, "structure": {"cell": {"a": 10.781, "c": 6.103}, "sites": [["La", "3d", 0.0237, 0.4615, 0], ["La", "3d", 0.308, 0.2038, 0.5063], ["Ge", "1a", 0, 0, 0.0924], ["Ge", "1b", "1/3", "2/3", 0.5847], ["Ge", "1c", "2/3", "1/3", 0.2423], ["Se", "1a", 0, 0, 0.7119], ["Se", "1b", "1/3", "2/3", 0.2049], ["Se", "3d", 0.0835, 0.2312, 0.2436], ["Se", "3d", 0.1857, 0.75, 0.7382], ["Se", "3d", 0.4103, 0.2423, 0.9922], ["Se", "3d", 0.5056, 0.0796, 0.4815]], "relaxed_in": "r²SCAN+rVV10", "starting_structure": "a guess, made by putting other elements into another crystal's structure, and relaxing or resizing it with learned potentials"}, "ground_state": {"method": "r²SCAN+rVV10", "program": "our DFT code", "energy_above_hull_meV_per_atom": 0, "magnetic_order": "none"}, "notes_on_the_results": {"notes": ["Part of La 5d lies far down, among the s bands, which pull its lower mark down to −11.7 eV, and can pull its centre too, which comes out at −3.52 eV, so neither is given as a value.", "Part of Ge 4p lies far down, among the s bands, which pull its lower mark down to −12.9 eV, and can pull its centre too, which comes out at −5.42 eV, so neither is given as a value."]}, "run_times": {"this_property": ["Our DFT code, r²SCAN+rVV10 single point with density of states (23 atoms, 36 k-points, 324-point k-mesh for the density of states): 6.0 min on 16 vCPUs (Intel Xeon)."]}}